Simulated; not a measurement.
{"formula": "EuZrSi3O9", "space_group": "P-6c2", "property": "magnetic ground state among collinear orders", "method": {"name": "r²SCAN", "program": "dft", "known_error": "On compounds whose moments are Eu's in our tests, it told rightly whether a magnet has a net moment or is an antiferromagnet in 40 of 65, gave a net moment to 25 of the 51 antiferromagnets, and gave moments to all 6 that have no magnetic order. Its competing phases and elements may have used any of our builds. Put on one zero, their energies agreed within 0.13 meV per atom in nine of ten, but about one magnetic run in fifty ended in another state."}, "notes": ["The moments are spins alone, and a site's is that within a sphere whose radius is about 0.4 of its atom's shortest bond.", "r²SCAN can make the volume of a compound of divalent Eu 5% too small.", "r²SCAN puts europium's filled 4f states too high, so the real gap may be much wider than r²SCAN's."], "caution": "Some of these results are doubtful; see the notes after them.", "structure": {"cell": {"a": 6.62, "c": 10.076}, "sites": [["Eu", "2a", 0, 0, 0], ["Zr", "2c", "1/3", "2/3", 0], ["Si", "6k", 0.4311, 0.0533, 0.25], ["O", "6k", 0.4203, 0.2941, 0.25], ["O", "12l", 0.0866, 0.3904, 0.1161]], "relaxed_in": "r²SCAN", "starting_structure": "a guess, made by putting other elements into another crystal's structure, and relaxing or resizing it with learned potentials"}, "values": {"magnetic_order": "ferromagnetic", "kind_of_order_is_decided_in_this_method": false, "net_moment_μB_per_formula_unit": 7.0, "magnetisation_T": 0.43, "site_moments_μB": {"Eu": 6.82}, "list_of_orders": [{"order": "parallel spins", "energy_meV_per_magnetic_atom": 0}, {"order": "spins opposed in none of the Eu–Eu pairs at 5.04 Å and 2/3 at 6.62 Å", "energy_meV_per_magnetic_atom": 0.1}, {"order": "spins opposed in half of the Eu–Eu pairs at 5.04 Å and none at 6.62 Å", "energy_meV_per_magnetic_atom": 0.3}, {"order": "spins opposed in half of the Eu–Eu pairs at 5.04 Å and 2/3 at 6.62 Å", "energy_meV_per_magnetic_atom": 0.4}, {"order": "spins opposed in all of the Eu–Eu pairs at 5.04 Å and none at 6.62 Å", "energy_meV_per_magnetic_atom": 0.6}]}, "ground_state": {"method": "r²SCAN", "program": "dft", "energy_above_hull_meV_per_atom": 12}, "notes_on_the_results": {"notes": ["By their coarse meshes of k-points, the list's energies can be several meV off.", "The lowest orders that were compared lie within 1 meV per magnetic atom of each other, so in this method the crystal would order only below about 10 K, if at all, unless other pairs of spins couple more strongly.", "The magnetic order is undecided, since the lowest states are too close to rank with confidence. One of them has opposed spins and no net moment, and the values are for another.", "This is the lowest state found from six collinear starts. The list's distances and energies, per Eu, are from rougher runs with fewer k-points, on the structure relaxed from parallel spins. With the full k-points, and relaxed only where that promised a gain, the best other state lies 0.1 meV per Eu higher. The gap depends on the order: in r²SCAN and on the same k-points, another state, with opposed spins and no net moment, has a gap that is 0.07 eV wider. The list leaves out further states, from +0.7 up."]}}